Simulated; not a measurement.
{"series": "Sc at the grain boundaries of Ru (hcp)", "what_changes": "the boundary", "about": "These values are gathered from the members' own records, and the series may have further members that aren't given here. A pair of members is compared in the methods that have both. The methods disagree on it if two put it in opposite orders, each by more than any stated margin, and it's otherwise too close to tell if one is within that margin. Signs are counted likewise. A percentage is null where the mean size is within the margin. Agreement between methods doesn't show that they're right.", "quantities": [{"quantity": "segregation energy, in eV: the guest's lowest form at the boundary less its lowest in the bulk, so negative where it's bound", "methods_and_checks": ["r²SCAN relaxations, from a learned potential's search, with the other methods as single points on those structures, scaled to their own lattices. They're at 0 K, with one guest in a small periodic cell. In our tests on 14 cases in metals, twice the area moved the lowest segregation energy by 0.04 eV on average (6% of the mean size, and at most 0.20 eV), and the change in the work of separation by 0.05 eV on average (5% of the mean size, and at most 0.39 eV). Harder searches on other potentials found a form over 0.05 eV lower, in the bulk or at the boundary, in none of 40 random cases, and on the faces in 1 of 40. This sort missed its lab check, of segregation energies in metals. Differences between guests' enthalpies in one metal were off by 0.43 eV, or 139% of their measured size. The median of three of our higher-energy boundaries stood for a polycrystal. Ours is the lowest site's energy at 0 K, while a measurement is made hot, and averages over many sites."], "members": [{"member": "(10-11)[1-210] symmetric tilt boundary", "r²SCAN": -0.47, "PBEsol": -0.49, "RPBE": -0.46}, {"member": "(10-12)[1-210] symmetric tilt boundary", "r²SCAN": -0.85, "PBEsol": -0.88, "RPBE": -0.82}, {"member": "(11-21)[1-100] symmetric tilt boundary", "r²SCAN": -0.58, "PBEsol": -0.61, "RPBE": -0.54}, {"member": "Σ7 (21-30)[0001] symmetric tilt boundary", "r²SCAN": -2.06, "PBEsol": -2.11, "RPBE": -1.97}], "agreement": {"margin": 0.05, "all methods": {"on_each_member's_sign": {"agree": 4, "disagree": 0}, "on_each_pair's_order": {"agree": 6, "disagree": 0}}, "PBEsol against r²SCAN": {"on_each_member's_sign": {"agree": 4, "disagree": 0}, "on_each_pair's_order": {"agree": 6, "disagree": 0}, "mean_difference": -0.0325, "mean_absolute_difference_as_percent_of_the_mean_size": 3.3, "mean_absolute_difference_in_changes_between_members_as_percent_of_their_mean_size": 1.8}, "RPBE against r²SCAN": {"on_each_member's_sign": {"agree": 4, "disagree": 0}, "on_each_pair's_order": {"agree": 6, "disagree": 0}, "mean_difference": 0.0425, "mean_absolute_difference_as_percent_of_the_mean_size": 4.3, "mean_absolute_difference_in_changes_between_members_as_percent_of_their_mean_size": 5.0}}}, {"quantity": "change in the ideal work of separation, in eV for each guest, when the boundary is parted into two free faces, with the guest in its lowest form on or just under either face", "methods_and_checks": ["r²SCAN relaxations, from a learned potential's search, with the other methods as single points on those structures, scaled to their own lattices. They're at 0 K, with one guest in a small periodic cell. In our tests on 14 cases in metals, twice the area moved the lowest segregation energy by 0.04 eV on average (6% of the mean size, and at most 0.20 eV), and the change in the work of separation by 0.05 eV on average (5% of the mean size, and at most 0.39 eV). Harder searches on other potentials found a form over 0.05 eV lower, in the bulk or at the boundary, in none of 40 random cases, and on the faces in 1 of 40. This sort passed its lab check, of the sign of a guest's effect on cohesion in metals. Most of those measurements are loose, and the size of the change is unchecked."], "members": [{"member": "(10-11)[1-210] symmetric tilt boundary", "r²SCAN": -1.25, "PBEsol": -1.37, "RPBE": -1.11}, {"member": "(10-12)[1-210] symmetric tilt boundary", "r²SCAN": -1.17, "PBEsol": -1.33, "RPBE": -0.99}, {"member": "(11-21)[1-100] symmetric tilt boundary", "note": "In r²SCAN, on the faces, the cell without the guest is magnetic, which may be an artefact.", "r²SCAN": -1.58, "PBEsol": -1.81, "RPBE": -1.45}, {"member": "Σ7 (21-30)[0001] symmetric tilt boundary", "note": "In r²SCAN, PBEsol and RPBE, on the faces, the cell without the guest is magnetic, which may be an artefact.", "r²SCAN": -0.17, "PBEsol": -0.41, "RPBE": -0.17}], "agreement": {"margin": 0.05, "all methods": {"on_each_member's_sign": {"agree": 4, "disagree": 0}, "on_each_pair's_order": {"agree": 5, "disagree": 0, "too_close_to_tell": 1}}, "PBEsol against r²SCAN": {"on_each_member's_sign": {"agree": 4, "disagree": 0}, "on_each_pair's_order": {"agree": 5, "disagree": 0, "too_close_to_tell": 1}, "mean_difference": -0.188, "mean_absolute_difference_as_percent_of_the_mean_size": 18.0, "mean_absolute_difference_in_changes_between_members_as_percent_of_their_mean_size": 10.0}, "RPBE against r²SCAN": {"on_each_member's_sign": {"agree": 4, "disagree": 0}, "on_each_pair's_order": {"agree": 6, "disagree": 0}, "mean_difference": 0.112, "mean_absolute_difference_as_percent_of_the_mean_size": 10.8, "mean_absolute_difference_in_changes_between_members_as_percent_of_their_mean_size": 12.8}}}]}